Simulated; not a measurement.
{"film": "amorphous In–Ga oxide (In:Ga = 1:5)", "defect": "one Cl in place of an O", "series": "Cl atoms in place of O in amorphous In–Ga oxide (In:Ga = 1:5), from site to site", "method": "Plane-wave PAW DFT in our DFT code, at the one k-point (¼, ¼, ¼) and at the film's own fixed lattice. r²SCAN found the structures, with the middle of a smooth cutoff at 330 eV in the searches and then at 540 eV. HSE06, DD-PBE0 and HISS are single points at those structures, at 510 eV. DD-PBE0 has 1/ε∞ = 0.298 of exact exchange, by the film's calculated ε∞, and HISS is a double range-separated hybrid. An even number of electrons was relaxed without spin, and then tested for a lower magnetic state in r²SCAN, but not in the hybrids. \"HSE06, relaxed\" is no single point, but has each structure converged again in HSE06. At each charge DFT relaxed starting structures about the site. Where a first round of those gave a form of the wanted sort, with an even number of electrons, a learned potential proposed more. The lowest form of that sort was taken, which needn't be the lowest in the cell. Where hops were searched, it then settled, step by step, into any lower minimum that it reaches with its charge kept, either over less than 0.2 eV or, if that minimum is no hop away, by a way no higher than its lowest hop. The film wasn't annealed about it. At +1 it's the ion Cl⁻ at the chosen O's site, or within 2.5 Å of it. At −1, r²SCAN searched for a form that traps two further electrons on metals, of which one lies within 4.2 Å of that site or of the ion. Where there is none, or the level (+1/−1) lies over the conduction edge, it's a shallow donor as far as this search shows, and any such trap is at most metastable. Its starts had the ion at or beside its site, so that form and level are for an ion that has had no time to diffuse away. Parting into a neutral vacancy and a distant ion is often lower, and is estimated apart, where both were calculated. That adds the vacancy's formation energy to that of the added ion that is its cell's lowest in r²SCAN, with no interaction or barrier. Charge 0 wasn't searched, since all three traps of one electron that we tested gave it to the band in a larger cell. A hop moves the defect by over 1.5 Å, or changes which anions are bonded to each other. It keeps its charge all the way, and in r²SCAN has a barrier back of at least 0.15 eV. Ways on which the charge leaves for a band weren't aimed at, and don't count. A move of under 2.5 Å counts only if the ion both loses a metal and gains one. Changing places with an O was hardly searched. A hop may only cross the void that it's in, and leaving that can take several times as much, so the lowest doesn't show how mobile it is. Its hops were aimed at places between the film's atoms. Most leave its own site vacant, though an O may move in. Those by way of a second vacancy, which may be far lower, weren't searched. A hop's barrier is r²SCAN's highest saddle over the start, with no zero-point energy or correction for images. Where it has several, those within 0.1 eV of that one were tested too, and some lower ones, as where its prefactor is large. Its rate adds the waiting time over any of them that lengthens the wait by a quarter or more in some method. An untested one may still be the slowest. A rate is along that one way, and counts no time in any minimum but the start. A hop's end may fall further. A single hop may be undone, so these aren't the activation energies of diffusion. Climbing-image nudged elastic bands (NEBs) ran towards the likeliest neighbouring minima. A saddle was sought at each hump, and any that converged was relaxed down both sides, until saddles, or NEBs with no hump, joined the two ends, or a few rounds had run. The lowest hops found are given, with each sort of end in turn. Rates are from harmonic transition-state theory with quantum modes and no thermal expansion, times Skodje and Truhlar's tunnelling factor for a parabolic barrier. A prefactor is one saddle's rate divided by exp(−barrier/kT), so it includes the zero-point energy, which the barrier leaves out. Every method's rate has r²SCAN's prefactor, in which any other mode within 15 cm⁻¹ of zero counts as 15. The modes are the whole cell's, at the lower cutoff. Structures and charges are r²SCAN's. A way that was still unjoined after a few rounds of NEBs was dropped, unless those put it under every joined hop, in which case more were run. In, Ga and Zn count as bonded to O, F or N within 2.65, 2.35 and 2.5 Å, and to Cl within 0.35 more. Two anions are bonded within 2.1 Å, or 2.3 with Cl. A metal's count of O leaves out an added O₂. Its bond to O is broken or made if it passes that length by 0.15 Å on both sides.", "film's_making": "The film is modelled by 8 cubic, periodic and stoichiometric cells of 180 atoms, with no surface and no hydrogen of their own. A learned potential cooled each from a melt, at 10 K/ps from 1,900 to 700 K, at no pressure. r²SCAN relaxed the cells to zero pressure, though a cube keeps a shear stress of about 1 GPa, and aged them: it put a vacancy (neutral, and +2) or a proton at each O, or a hydride beside each metal atom, relaxed, undid that and relaxed again, and kept any form that was over 0.04 eV lower with no O–O or metal–metal bond. A wider search can still find lower ones. A sputtered or ALD film isn't made so, and its structure may differ.", "known_errors": "At 14 sites of seven such defects in two compositions, r²SCAN's search was repeated with about twice the starts and paths. Two, of F and Cl in an O's place, found lower starts and hadn't ended. Of the others' 14 lowest barriers, eight stayed within 0.05 eV, and six fell, by 3 to 23%, so a lower hop is often missed. Converged again in cells four times as large, in r²SCAN at the lower cutoff, 13 barriers moved by 0.06 eV (root mean square; 4% of their mean), and one of them by about 20%. Another, which moves 26 atoms, didn't converge there. At the same structures, 94 r²SCAN barriers, none of them O₂'s, differed in VASP by 0.05 eV (root mean square; 4% of their mean), and the oxide ion's by 9%. Against the RPA at the same structures, 131 barriers of F, Cl, N₂ and the oxide ion differed by 8% in r²SCAN, 4% in HSE06, 5% in DD-PBE0 and 14% in HISS (root mean squares, over their mean of 1.3 eV). These defects' prefactors weren't tested, and nor was the harmonic approximation.", "lab_check": "We know of no measured barrier or rate that is surely this defect's, so these values are unchecked.", "cell": {"atoms": "In12 Ga60 O108", "side_Å": 13.13, "film's_density_g/cm³": 5.5}, "site": "cell 6, site 101 (InGa2), an O that was chosen at random, apart from its cell's others", "charges": [{"charge": "+1", "start": {"it_is": "a chloride ion", "its_anions": [{"atom": "Cl", "its_metals_(and_how_many_O_each_has)": "Ga at 2.32 Å (3 O), Ga at 2.33 Å (3 O), In at 2.80 Å (5 O)", "Bader_charge_e": -0.63}]}, "search": "18 relaxations at neighbouring places, 18 NEBs and 8 saddles, some of which may be the same", "hops": [{"hop": "Cl moves to another place", "its_move_Å": 3.96, "its_metals": {"kept": "Ga", "lost": "InGa", "gained": "Ga"}, "from_its_site_at_the_start_and_the_end_Å": [0.2, 3.9], "an_O_ends_within_1_Å_of_where_it_was": false, "saddles_on_the_way": 2, "film's_change": {"furthest_move": "Cl by 3.96 Å", "move_over_0.5_Å": "1 Cl, 6 O and 1 In", "bonds_broken": "3 In–O and 3 Ga–O", "bonds_made": "2 In–O and 5 Ga–O"}, "saddle": {"its_unstable_mode_moves_most": "Cl", "its_anions": [{"atom": "Cl", "its_metals_(and_how_many_O_each_has)": "Ga at 2.16 Å (3 O)", "Bader_charge_e": -0.61}], "atoms_within_3.5_Å_of_the_moving_Cl_xyz": "Cl 0.00 0.00 0.00; Ga 1.98 0.87 0.05; O -0.86 -2.27 0.93; O -1.43 1.46 -1.79; O 1.24 2.52 -0.48; Ga -0.43 -1.34 2.49; O 2.69 -0.60 0.94; Ga -2.83 0.72 -0.76; O -2.58 -1.14 -1.47; O 1.69 -2.62 -0.85; O 0.82 -0.20 3.24; Ga 0.29 -3.38 0.09; Ga 1.40 -1.93 -2.46; O -2.50 2.44 0.19", "imaginary_wavenumber_cm⁻¹": 117}, "end": {"it_is": "a chloride ion", "its_anions": [{"atom": "Cl", "its_metals_(and_how_many_O_each_has)": "Ga at 2.36 Å (3 O), Ga at 2.47 Å (4 O)", "Bader_charge_e": -0.63}]}, "end_over_the_start_eV": {"r²SCAN": 1.61, "HSE06": 1.71, "DD-PBE0": 1.81, "HISS": 2.12, "HSE06, relaxed": 1.71}, "barrier_eV": {"r²SCAN": 2.63, "HSE06": 2.66, "DD-PBE0": 2.75, "HISS": 3.05, "HSE06, relaxed": 2.67}, "barrier's_range_across_methods": {"eV": 0.42, "percent_of_their_mean": 15}, "zero-point_change_eV": -0.03, "rates": {"100 °C": {"prefactor_THz": 1.3, "log10_of_the_rate_per_second": {"r²SCAN": -23.4, "HSE06": -23.8, "DD-PBE0": -25.1, "HISS": -29.0, "HSE06, relaxed": -23.9}, "range_in_decades": 5.6}, "250 °C": {"prefactor_THz": 1.0, "log10_of_the_rate_per_second": {"r²SCAN": -13.3, "HSE06": -13.6, "DD-PBE0": -14.5, "HISS": -17.3, "HSE06, relaxed": -13.7}, "range_in_decades": 4.0}, "400 °C": {"prefactor_THz": 0.91, "log10_of_the_rate_per_second": {"r²SCAN": -7.7, "HSE06": -8.0, "DD-PBE0": -8.7, "HISS": -10.8, "HSE06, relaxed": -8.0}, "range_in_decades": 3.1}}}]}], "note_on_the_runs": "A run of rough relaxations has up to four, with the time of all and the steps of the longest.", "run_times": ["rough r²SCAN relaxations of a search, in our DFT code, 5 runs (180 atoms): 274 to 1,359 s each on 4 vCPUs (AMD EPYC, Intel Xeon).", "rough r²SCAN bands, with their saddles and descents, in our DFT code, 18 runs (180 atoms): 228 to 4,803 s each on 4 vCPUs (AMD EPYC, AMD EPYC 9755, Intel Xeon).", "r²SCAN saddle search and single point, in our DFT code (180 atoms): 403 s on 8 vCPUs (Intel Xeon 6975P-C).", "single points in HSE06, DD-PBE0, HISS, with the search for lower states, in our DFT code, 2 runs (180 atoms): 40 s each on one H100.", "HSE06 saddle search and single point, in our DFT code (180 atoms): 32 s on one H100.", "r²SCAN relaxation and single point, in our DFT code (180 atoms): 291 s on 8 vCPUs (AMD EPYC 9755).", "HSE06 relaxation and single point, in our DFT code (180 atoms): 22 s on one H100.", "the whole cell's rough r²SCAN force constants, by finite differences, in our DFT code, 2 runs (180 atoms): 191 to 217 s each on one H100."]}